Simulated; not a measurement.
{"formula": "BaYPd2P2", "space_group": "P-3m1", "property": "Bader charges", "method": {"name": "r²SCAN, with Bader's analysis of the density", "program": "our DFT code", "known_error": "In our tests on over 100 crystals, our DFT code's and VASP's mean charges of an element differed by 0.01 e in the median, and by about 0.3 e at most, in perchlorates, where our DFT code's match a calculation with all the electrons."}, "notes": ["A Bader charge is not an oxidation state: in a salt it's usually smaller, and in an alloy it also counts how the atoms share the space.", "Our own script averages the atoms' charges, and gives any maximum of the density on a bond between two like atoms of a non-metal or metalloid to those atoms.", "Electrons between the atoms, as in an electride, count as an atom's unless the density has a maximum there."], "values": {"mean_charges_e": {"Ba": 1.31, "Y": 1.87, "Pd": -0.58, "P": -1.0}, "mean_basin_volumes_Å3": {"Ba": 25.9, "Y": 14.7, "Pd": 21.4, "P": 22.8}}, "structure": {"cell": {"a": 4.185, "c": 8.496}, "sites": [["Ba", "1a", 0, 0, 0], ["Y", "1b", 0, 0, 0.5], ["Pd", "2d", "1/3", "2/3", 0.2791], ["P", "2d", "1/3", "2/3", 0.7164]], "relaxed_in": "r²SCAN", "starting_structure": "a guess, made by putting other elements into a known structure and scaling its cell"}, "ground_state": {"method": "r²SCAN", "program": "our DFT code", "energy_above_hull_meV_per_atom": 0, "magnetic_order": "none"}, "run_times": {"this_property": ["Our DFT code, r²SCAN single point with Bader charges (6 atoms, 882 k-points): 16 s on 4 vCPUs (AMD EPYC)."]}}